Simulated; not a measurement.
{"formula": "Sc2Ni2Rh4P", "space_group": "I4/mmm", "property": "orbital make-up of the electronic states", "method": {"name": "r²SCAN, with Löwdin's projections of the states", "program": "our DFT code", "known_error": "In our tests on 61 crystals, our DFT code and VASP agreed within 0.05 eV on a centre and 1 point on a share nine times in ten, but another choice of orbitals often changes a share by 10 to 60% of itself, and typically moves a centre by 0.1 eV, or by 0.3 for an early metal's d and 0.7 for a metal's p."}, "notes": ["Our DFT code projects the states on free atoms' orbitals, made orthogonal by Löwdin's method, and our own script averages over energy, so counts and shares are approximate.", "A shell's centre is the mean energy of the middle 80% of its filled states, over all its element's atoms, and its marks are the means around their 10% and 90% points. Its count includes its share of the bonds, so a formally empty shell has one too.", "Energies are from the Fermi level, and states are counted down to −12 eV, or −17 for Sc 3d and P 3p. A shell may have gaps between its marks, so its centre is a mean and needn't be a level. Weight in a distant band can pull a mark far out, and the centre too.", "Densities of states are of both spins, and are converged to about 5%, except beside narrow peaks and in dips. Those at the Fermi level are averaged over about 0.1 eV, so beside a steep edge they take in its tail.", "The rest of the states lies in shells that aren't named, such as most elements' outer s, or in no orbital, as between the atoms. Most metals' empty p shells aren't projected on, so their neighbours' counts and shares take in part of that weight.", "The d shell of Sc is wide enough to take in part of the neighbours' states, so its weight in the filled states and at the Fermi level can be too high."], "caution": "The crystal's structure or ground state is in some doubt; see the notes after the results.", "values": {"filled_shells": {"Sc 3d": {"electrons_per_atom": 1.7, "centre_eV": -2.46, "lower_mark_eV": -4.6, "upper_mark_eV": -0.7}, "Ni 3d": {"electrons_per_atom": 8.9, "centre_eV": -1.78, "lower_mark_eV": -3.5, "upper_mark_eV": -0.6}, "Rh 4d": {"electrons_per_atom": 8.4, "centre_eV": -2.7, "lower_mark_eV": -4.7, "upper_mark_eV": -0.8}, "P 3p": {"electrons_per_atom": 3.4, "centre_eV": -5.89, "lower_mark_eV": -7.0, "upper_mark_eV": -2.2}}, "states_at_the_fermi_level_per_eV_per_atom": 0.63, "mean_states_per_eV_per_atom_in_ranges_from_the_fermi_level": {"−1.5 to 0 eV": 1.31, "−0.3 to 0 eV": 0.9, "0 to 0.3 eV": 0.33, "0 to 1.5 eV": 0.37}, "shares_at_the_fermi_level_percent": {"Rh 4d": 51, "Ni 3d": 36, "Sc 3d": 4, "P 3p": 2, "the rest": 7}, "states_at_the_fermi_level_per_eV_per_atom_of_its_element": {"Sc 3d": 0.12, "Ni 3d": 1.02, "Rh 4d": 0.72, "P 3p": 0.11}}, "structure": {"cell": {"a": 5.805, "c": 7.696}, "sites": [["Sc", "4d", 0, 0.5, 0.25], ["Ni", "4e", 0, 0, 0.2717], ["Rh", "8h", 0.2664, 0.2664, 0], ["P", "2a", 0, 0, 0]], "relaxed_in": "r²SCAN", "starting_structure": "a guess, made by putting other elements into another crystal's structure, and relaxing or resizing it with learned potentials"}, "ground_state": {"method": "r²SCAN", "program": "our DFT code", "energy_above_hull_meV_per_atom": 0, "magnetic_order": "ferromagnetic", "kind_of_order_is_decided_in_this_method": false}, "notes_on_the_results": {"notes": ["Within 1.5 eV of the Fermi level the density of states, per eV and atom and averaged over about 0.1 eV, is highest (2.00) at −1.15 eV. Within 1.5 eV of the Fermi level it is lowest (0.051) at +0.45 eV.", "The remaining notes are on the crystal's structure and ground state.", "The magnetic order is undecided, since the lowest states are too close to rank with confidence. DFT often gives a metal weak moments that the real one lacks, so this one's may not be real."]}, "run_times": {"this_property": ["Our DFT code, r²SCAN single point with density of states (9 atoms, 9×9×9 k-mesh, 16×16×16 k-mesh for the density of states, spin-polarised): 61 s on 16 vCPUs (Intel Xeon)."]}}